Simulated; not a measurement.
{"property": "segregation of a dopant, solute or vacancy to a planar fault", "host": "Mo", "host_structure": "bcc", "fault": "top of the slip by 1/2[1 1 -1] on (1 1 2)", "guest": "Mn on a site of Mo", "series": ["Guests on sites of Mo at the top of the slip by 1/2[1 1 -1] on (1 1 2) in bcc Mo"], "definition": "A segregation energy is that of the cell with the guest at a site, less that with it at the reference, 11.0 Å from the fault's middle. A negative one means that the fault binds the guest. The crystal has slipped by 0.43 of the vector, where its energy is highest, so a negative one lowers the barrier to slip.", "method": "r²SCAN, with plane waves and PAW, in a fixed periodic cell of 102 sites, in which the faults lie 22 Å apart and the guest 8.9 Å from its images. The learned potential PET-MAD, which knows no charge, relaxed 15 starts, with the guest or its neighbours pushed off each site. r²SCAN relaxed every atom, from each ideal site, keeping each start's symmetry, with each atomic plane's centre held sideways. The plane waves faded out smoothly about a cutoff of 480 eV, with Gaussian smearing of 0.2 eV, and energies are taken to zero width. It was relaxed on 4×4×1 k-points, and its energy is on 7×7×2. The DFT code's search for lower electronic states ran on each final structure, on the coarser mesh, and included magnetic ones. PBEsol and RPBE repeated the main sites as single points on r²SCAN's structures, at 360 and 360 eV. The structures were scaled by 0.993 for PBEsol and 1.008 for RPBE, which brings the pure host to that functional's own volume. There is no spin–orbit coupling, and no vibration or temperature. Neighbours are listed out to 3.33 Å, or to 1.22 times the nearest one's distance if that is more.", "known_errors": "These segregation energies haven't been checked against measurements. Wider or longer cells, or denser k-meshes, moved the energies of ten substitutional solutes in nonmagnetic elemental metals by 0.005 eV (5%) on average, and at most by 0.02. Larger cells weren't tried in compounds. A search with three times the starts and no symmetry changed one of 13 cases drawn at random, none of them an interstitial, by over 0.01 eV. That was Ni in TiN, by 0.06, which can leave its site in several directions. A metal's expansion is an estimate, corrected by the finer mesh's stress and a guessed stiffness, and can differ by 0.05 Å from its relaxed structure's.", "doubts": ["Some of these results are doubtful; see the notes after them."], "segregation_energy_on_the_site_nearest_the_fault's_middle_eV": {"r2SCAN": -0.378, "PBEsol": -0.336, "RPBE": -0.339}, "agreement": "The methods agree on the sign. They span 0.042, or 12% of their mean size.", "sites": [{"height_ang": -0.75, "segregation_energy_eV": {"r2SCAN": -0.378, "PBEsol": -0.336, "RPBE": -0.339}, "r2SCAN": {"without_the_guest": {"neighbours_ang": "2 Mo at 2.701, 3 Mo at 2.724, 2 Mo at 2.729, 1 Mo at 2.857, 3 Mo at 3.147", "bader_charge_e": -0.03}, "neighbours_ang": "1 Mo at 2.674, 2 Mo at 2.692, 2 Mo at 2.715, 1 Mo at 2.780, 1 Mo at 2.808, 1 Mo at 2.841, 2 Mo at 3.083, 1 Mo at 3.092", "move_off_the_site_ang": 0.05, "bader_charge_e": 0.2, "moment_muB": 3.39, "segregation_on_the_coarser_mesh_eV": -0.365}}, {"height_ang": -2.03, "segregation_energy_eV": {"r2SCAN": -0.235, "PBEsol": -0.177, "RPBE": -0.195}, "r2SCAN": {"without_the_guest": {"neighbours_ang": "1 Mo at 2.715, 4 Mo at 2.727, 2 Mo at 2.730, 1 Mo at 2.857, 1 Mo at 3.139, 4 Mo at 3.150", "bader_charge_e": 0.02}, "neighbours_ang": "2 Mo at 2.737, 3 Mo at 2.748, 2 Mo at 2.752, 1 Mo at 2.806, 2 Mo at 3.099, 1 Mo at 3.107, 2 Mo at 3.134", "move_off_the_site_ang": 0.01, "bader_charge_e": 0.24, "moment_muB": 3.36, "segregation_on_the_coarser_mesh_eV": -0.23}}, {"height_ang": -3.32, "segregation_energy_eV": {"r2SCAN": 0.034}, "r2SCAN": {"without_the_guest": {"neighbours_ang": "1 Mo at 2.715, 3 Mo at 2.722, 4 Mo at 2.730, 1 Mo at 3.139, 3 Mo at 3.145, 2 Mo at 3.152", "bader_charge_e": 0.01}, "neighbours_ang": "1 Mo at 2.726, 2 Mo at 2.732, 4 Mo at 2.743, 1 Mo at 2.750, 2 Mo at 3.094, 2 Mo at 3.116, 2 Mo at 3.122", "move_off_the_site_ang": 0.01, "bader_charge_e": 0.24, "moment_muB": 3.28, "segregation_on_the_coarser_mesh_eV": 0.041}}, {"height_ang": -9.74, "segregation_energy_eV": {"r2SCAN": -0.004}, "r2SCAN": {"without_the_guest": {"neighbours_ang": "7 Mo at 2.728, 1 Mo at 2.732, 5 Mo at 3.150, 1 Mo at 3.154", "bader_charge_e": 0.0}, "neighbours_ang": "1 Mo at 2.739, 7 Mo at 2.746, 1 Mo at 3.112, 3 Mo at 3.119, 2 Mo at 3.123", "move_off_the_site_ang": 0.0, "bader_charge_e": 0.25, "moment_muB": 3.34, "segregation_on_the_coarser_mesh_eV": -0.025}}, {"height_ang": -11.03, "role": "the reference", "stands_at_eV": 0.0, "r2SCAN": {"without_the_guest": {"neighbours_ang": "8 Mo at 2.729, 6 Mo at 3.150", "bader_charge_e": 0.0}, "neighbours_ang": "6 Mo at 2.743, 2 Mo at 2.746, 2 Mo at 3.115, 4 Mo at 3.120", "move_off_the_site_ang": 0.0, "bader_charge_e": 0.25, "moment_muB": 3.32}}], "relaxation_volume_at_the_reference_from_the_cell's_pressure_r2SCAN_ang3": -1.7, "clean_fault_r2SCAN": {"energy_mJ_per_m2": 1591, "expansion_along_the_normal_ang": 0.18, "volume_for_each_site_ang3": 15.77}, "perfect_crystal_r2SCAN": {"space_group": "Im-3m (229)", "unstrained_cell_to_which_the_indices_refer": {"a_ang": 3.151, "b_ang": 3.151, "c_ang": 3.151, "alpha": 90.0, "beta": 90.0, "gamma": 90.0}, "bulk_modulus_at_fixed_shape_and_sites_GPa": 272}, "structures_r2SCAN": {"about": "The atoms are those nearest the guest, in Å from it, with z along the fault's normal.", "cell_ang": [[0.0, -8.912, 0.0], [8.186, 4.456, 0.0], [0.646, -2.228, 22.051]], "at_a_height_of_-0.75_ang": ["Mn 0.000 0.000 0.000", "Mo 0.895 0.000 -2.520", "Mo -0.294 2.207 1.514", "Mo -0.300 -2.207 1.514", "Mo -0.923 -2.239 -1.224", "Mo -0.926 2.240 -1.222", "Mo 2.779 0.004 0.041", "Mo -2.808 -0.004 0.046", "Mo 0.622 0.001 2.772", "Mo 1.785 -2.201 -1.213", "Mo 1.785 2.202 -1.212", "Mo -1.824 0.001 -2.496", "Mo -2.107 0.001 2.839", "Mo 2.445 -2.249 1.555", "Mo 2.451 2.253 1.555", "Mo -3.001 2.222 1.543", "Mo -3.001 -2.223 1.547", "Mo 3.344 0.000 2.810", "Mo -0.021 -2.230 -3.788", "Mo -0.020 2.231 -3.788", "Mo 3.624 0.001 -2.517", "Mo -3.649 -2.221 -1.236", "Mo -3.648 2.221 -1.235", "Mo -0.018 -4.456 0.041", "Mo -1.190 2.227 4.104", "Mo -1.190 -2.226 4.105", "Mo 1.533 -2.226 4.106", "Mo 1.534 2.227 4.106"], "at_the_reference": ["Mn 0.000 0.000 0.000", "Mo 0.910 0.001 -2.585", "Mo -0.910 -0.001 2.585", "Mo 0.909 -2.245 1.290", "Mo -0.909 2.245 -1.290", "Mo 0.909 2.244 1.290", "Mo -0.909 -2.244 -1.290", "Mo 2.746 0.000 0.001", "Mo -2.746 0.000 -0.001", "Mo 1.802 0.000 2.541", "Mo -1.802 0.000 -2.541", "Mo 1.809 -2.203 -1.269", "Mo -1.809 2.203 1.269", "Mo 1.810 2.202 -1.269", "Mo -1.810 -2.202 1.269", "Mo 3.629 -2.228 1.286", "Mo -3.629 2.228 -1.286", "Mo 3.630 2.228 1.286", "Mo -3.630 -2.228 -1.286", "Mo 0.000 -2.230 -3.856", "Mo -3.639 0.000 2.568", "Mo 3.639 0.000 -2.568", "Mo 0.000 2.230 3.856", "Mo 0.001 2.230 -3.856", "Mo -0.001 -2.230 3.856", "Mo 0.000 -4.456 0.000"]}, "notes_on_the_results": {"doubts": ["In PBEsol the largest moments at the main sites are 2.24, 2.35 and 2.37 μB, unlike r²SCAN's, so its energies are of another magnetic state."]}, "run_times": ["r²SCAN relaxation of the perfect crystal, in the DFT code (1 atoms): 13 s on 8 vCPUs (AMD EPYC).", "r²SCAN single points of the perfect crystal, in the DFT code, in which at least one calculation stopped for want of memory (17 atoms): 650 s on 8 vCPUs (AMD EPYC).", "r²SCAN relaxations and single points along a slip, in the DFT code, 2 runs (17 atoms): 301 to 2,166 s each on 16 vCPUs (AMD EPYC).", "a search of a guest's sites and forms on the learned potential PET-MAD (102 atoms): 33 s on 16 vCPUs (AMD EPYC).", "r²SCAN runs of the wide cell without a guest, in the DFT code, 2 runs (102 atoms): 164 to 820 s each on 16 vCPUs (AMD EPYC, Intel Xeon).", "r²SCAN relaxation and single point of a guest at one site, in the DFT code, 3 runs (102 atoms): 2,238 to 2,747 s each on 32 vCPUs (AMD EPYC 9755, Intel Xeon).", "r²SCAN relaxation and single point of a guest at one site, in the DFT code (102 atoms): 79 s on one H100.", "r²SCAN relaxation and single point of a guest at one site, in the DFT code (102 atoms): 2,636 s on 16 vCPUs (Intel Xeon 6975P-C).", "PBEsol search for the perfect crystal's volume, in the DFT code (1 atoms): 5 s on 8 vCPUs (AMD EPYC).", "PBEsol single points on r²SCAN's structures, in the DFT code (102 atoms): 1,054 s on 16 vCPUs (AMD EPYC 9755).", "PBEsol single points on r²SCAN's structures, in the DFT code, 2 runs (102 atoms): 28 s each on one H100.", "RPBE search for the perfect crystal's volume, in the DFT code (1 atoms): 6 s on 8 vCPUs (AMD EPYC).", "RPBE single points on r²SCAN's structures, in the DFT code (102 atoms): 1,153 s on 16 vCPUs (AMD EPYC 9755).", "RPBE single points on r²SCAN's structures, in the DFT code, 2 runs (102 atoms): 29 to 30 s each on one H100."]}